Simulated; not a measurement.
{"subject": "Segregation of V to the Σ11 (113)[1-10] symmetric tilt boundary of Cu (fcc)", "series": ["Guests at the Σ11 (113)[1-10] symmetric tilt boundary of Cu (fcc), in which the guest changes", "V at the grain boundaries of Cu (fcc), in which the boundary changes", "V at the Σ11 (113)[1-10] symmetric tilt boundary of fcc metals, in which the host changes"], "method": "Plane-wave PAW r²SCAN, at a cutoff of 450 eV, with no spin–orbit coupling, zero-point energy or entropy. The periodic cell has 176 sites and one guest for every 0.85 nm² of the boundary, 9.8 Å from its images. Its size is fixed, and its second boundary, whose atoms are held, is 12.0 Å away. The learned potential PET-MAD proposed forms at the boundary from 19 starts. r²SCAN relaxed 4 of those forms, mostly the likeliest to be lowest. The perfect crystal, in a cell of 108 sites, was searched likewise. The starts had the guest both on sites and in holes, and an atom that it replaces goes to the perfect crystal. A guest beside a vacancy wasn't tried, and a large one may lie lower there. Relaxations ran to 0.015 eV/Å, looser than the program's default, on 4 k-points with a Gaussian smearing of 0.25 eV. Each energy is a single point on 30 k-points, at a smearing of 0.15 eV, with a search for lower electronic states, extrapolated to no smearing. In those the program solves a few k-points and interpolates to the rest, which isn't its default, and the search's trials take a coarser mesh. The other cells' meshes are about as dense. The other methods are such single points on r²SCAN's lowest structures, scaled to their own volume of Cu: PBEsol (360 eV, lengths × 0.9964) and RPBE (360 eV, lengths × 1.0269). Neighbours are an element's atoms up to 1.25 times as far as its nearest. A segregation energy is a form's energy less that of the guest's lowest form in the perfect crystal, so a negative one means that the boundary binds it. Whether the guest would dissolve or precipitate isn't tested.", "known_errors": "In our tests on 14 cases in metals, twice the area moved the lowest segregation energy by 0.04 eV on average (6% of the mean size, and at most 0.20 eV), and the change in the work of separation by 0.05 eV on average (5% of the mean size, and at most 0.39 eV). Harder searches on other potentials found a form over 0.05 eV lower, in the bulk or at the boundary, in none of 40 random cases, and on the faces in 1 of 40.", "lab_check": "This sort missed its lab check, of segregation energies in metals. Differences between guests' enthalpies in one metal were off by 0.43 eV, or 139% of their measured size. The median of three of our higher-energy boundaries stood for a polycrystal. Ours is the lowest site's energy at 0 K, while a measurement is made hot, and averages over many sites.", "clean_boundary": {"method": "r²SCAN", "crystal": "fcc", "sigma": 11, "disorientation_deg": 50.48, "energy_J_m2": 0.348, "excess_volume_A": 0.14, "work_of_separation_J_m2": 3.36, "roomiest_hole_radius_A": 1.92, "roomiest_hole_radius_in_the_bulk_A": 1.79, "repeat_in_coincidence_cells": 1, "found_by": "A search of 2,376 trials on interatomic potentials, ranked by the learned PET-MAD, varied the grains' slide, the boundary's number of atoms and its repeat, at the crystal's composition. r²SCAN relaxed the lowest candidates, and this is the lowest of those that ended soundly, or the simplest that ties with it."}, "in_the_perfect_crystal": [{"form": "in place of Cu", "r²SCAN": {"site_without_the_guest": {"neighbours": "12 Cu at a mean 2.53 Å", "Voronoi_volume_A3": 11.4}, "guest_to_neighbours_A": {"Cu": [2.56, 2.56, 2.56, 2.56, 2.56, 2.56, 2.56, 2.56, 2.56, 2.56, 2.56, 2.56]}, "guest_Voronoi_volume_A3": 11.9, "largest_move_of_the_host_A": 0.03, "guest_Bader_charge_e": 1.01, "guest_Hirshfeld_moment_muB": 2.01}, "PBEsol": {"guest_Hirshfeld_moment_muB": 1.49}, "RPBE": {"guest_Hirshfeld_moment_muB": 1.96}}], "at_the_boundary": [{"form": "in place of Cu, on the plane (the roomiest site)", "such_places_per_nm2": 9.43, "r²SCAN": {"site_without_the_guest": {"neighbours": "12 Cu at a mean 2.57 Å", "Voronoi_volume_A3": 12.1}, "guest_to_neighbours_A": {"Cu": [2.56, 2.57, 2.57, 2.57, 2.59, 2.59, 2.59, 2.6, 2.66, 2.66, 2.66, 2.66]}, "guest_Voronoi_volume_A3": 12.7, "largest_move_of_the_host_A": 0.07, "guest_Bader_charge_e": 1.02, "guest_Hirshfeld_moment_muB": 2.17, "segregation_energy_eV": -0.1}, "PBEsol": {"guest_Hirshfeld_moment_muB": 1.66}, "RPBE": {"guest_Hirshfeld_moment_muB": 2.11}}, {"form": "in place of Cu, 2.2 Å from the plane", "such_places_per_nm2": 18.87, "r²SCAN": {"site_without_the_guest": {"neighbours": "12 Cu at a mean 2.53 Å", "Voronoi_volume_A3": 11.5}, "guest_to_neighbours_A": {"Cu": [2.52, 2.55, 2.55, 2.55, 2.55, 2.58, 2.58, 2.58, 2.58, 2.59, 2.59, 2.59]}, "guest_Voronoi_volume_A3": 12.0, "largest_move_of_the_host_A": 0.06, "guest_Bader_charge_e": 1.01, "guest_Hirshfeld_moment_muB": 1.99, "segregation_energy_eV": -0.02}}, {"form": "in place of Cu, 1.2 Å from the plane", "such_places_per_nm2": 18.87, "r²SCAN": {"site_without_the_guest": {"neighbours": "11 Cu at a mean 2.52 Å", "Voronoi_volume_A3": 11.8}, "guest_to_neighbours_A": {"Cu": [2.42, 2.55, 2.56, 2.56, 2.58, 2.58, 2.58, 2.58, 2.59, 2.62, 2.62]}, "guest_Voronoi_volume_A3": 12.5, "largest_move_of_the_host_A": 0.1, "guest_Bader_charge_e": 1.01, "guest_Hirshfeld_moment_muB": 2.11, "segregation_energy_eV": 0.0}}, {"form": "in place of Cu, 3.3 Å from the plane (the tightest site)", "such_places_per_nm2": 18.87, "r²SCAN": {"site_without_the_guest": {"neighbours": "12 Cu at a mean 2.52 Å", "Voronoi_volume_A3": 11.4}, "guest_to_neighbours_A": {"Cu": [2.54, 2.54, 2.55, 2.55, 2.55, 2.56, 2.56, 2.56, 2.57, 2.57, 2.58, 2.58]}, "guest_Voronoi_volume_A3": 11.9, "largest_move_of_the_host_A": 0.07, "guest_Bader_charge_e": 1.02, "guest_Hirshfeld_moment_muB": 1.98, "segregation_energy_eV": 0.02}}], "lowest_form": {"segregation_energy_eV": {"r²SCAN": -0.1, "PBEsol": -0.08, "RPBE": -0.07}, "agreement": "The methods agree on the sign. In r²SCAN, PBEsol and RPBE the boundary binds the guest. They span 0.03 eV, or 30% of the largest."}, "cohesion": {"method": "The cell is parted at the weakest cut that was found for the clean boundary (others may be as weak) by 13 Å of vacuum, with a dipole correction, and relaxed. The change in the work of separation is the guest's energy on the faces less that in its lowest form at the boundary (Rice and Wang's measure), so a positive one strengthens it and a negative one embrittles it. This is ideal brittle parting, with no plasticity, and it matters only as far as the guest gathers there. r²SCAN relaxed 3 of the potential's forms on the faces.", "lab_check": "This sort passed its lab check, of the sign of a guest's effect on cohesion in metals. Most of those measurements are loose, and the size of the change is unchecked.", "with_the_guest_in_its_lowest_form_on_or_just_under_either_face": {"form": "in place of Cu, 2.0 Å beneath the outermost plane of a face", "r²SCAN": {"site_without_the_guest": {"neighbours": "12 Cu at a mean 2.52 Å", "Voronoi_volume_A3": 11.3}, "guest_to_neighbours_A": {"Cu": [2.46, 2.46, 2.54, 2.55, 2.56, 2.56, 2.56, 2.57, 2.58, 2.58, 2.58, 2.59]}, "guest_Voronoi_volume_A3": 11.7, "largest_move_of_the_host_A": 0.08, "guest_Bader_charge_e": 1.02, "guest_Hirshfeld_moment_muB": 1.87, "change_in_work_function_eV": -0.06, "segregation_energy_eV": -0.09}, "PBEsol": {"guest_Hirshfeld_moment_muB": 1.14}, "RPBE": {"guest_Hirshfeld_moment_muB": 1.77}, "change_in_work_of_separation_eV_per_guest": {"r²SCAN": 0.01, "PBEsol": -0.06, "RPBE": -0.04}, "at_this_coverage": {"r²SCAN": {"J_m2": 0.0, "percent_of_the_clean_work": 0.1}}, "agreement": "In PBEsol it lowers the work of separation of the boundary. In r²SCAN and RPBE the value is within 0.05 eV of zero. They span 0.07 eV, or 117% of the largest."}, "with_the_guest_left_where_that_cut_finds_it": {"form": "in place of Cu, 0.2 Å beyond the outermost plane of a face", "r²SCAN": {"site_without_the_guest": {"neighbours": "7 Cu at a mean 2.48 Å"}, "guest_to_neighbours_A": {"Cu": [2.55, 2.6, 2.6, 2.61, 2.61, 2.62, 2.63]}, "largest_move_of_the_host_A": 0.1, "guest_Bader_charge_e": 0.86, "guest_Hirshfeld_moment_muB": 2.84, "change_in_work_function_eV": -0.2, "segregation_energy_eV": 0.16}, "PBEsol": {"guest_Hirshfeld_moment_muB": 2.69}, "RPBE": {"guest_Hirshfeld_moment_muB": 2.9}, "change_in_work_of_separation_eV_per_guest": {"r²SCAN": 0.26, "PBEsol": 0.55, "RPBE": 0.54}, "at_this_coverage": {"r²SCAN": {"J_m2": 0.05, "percent_of_the_clean_work": 1.5}}, "agreement": "The methods agree on the sign. In r²SCAN, PBEsol and RPBE it raises the work of this parting, which isn't the easiest. They span 0.29 eV, or 53% of the largest."}}, "structure": {"about": "The lowest form at the boundary, relaxed in r²SCAN, in Å, from the guest outwards. The boundary is normal to z.", "cell": [[5.057, -8.386, 0.0], [5.057, 8.386, 0.0], [0.0, 0.0, 24.006]], "atoms": "V 0.00 0.00 0.00; Cu -2.56 0.10 0.00; Cu 2.56 0.10 0.00; Cu 0.00 -2.26 1.22; Cu -0.01 -2.26 -1.22; Cu 1.27 -0.29 -2.24; Cu 1.27 -0.29 2.24; Cu -1.28 -0.29 2.24; Cu -1.28 -0.29 -2.24; Cu 1.27 2.00 1.20; Cu 1.27 2.00 -1.20; Cu -1.28 2.00 -1.20; Cu -1.28 2.00 1.20; Cu 2.51 -2.19 -1.19; Cu -2.51 -2.19 1.19; Cu 2.52 -2.19 1.19; Cu -2.53 -2.19 -1.19; Cu -0.01 1.62 -3.32; Cu 0.00 1.62 3.32; Cu 1.26 -4.13 0.00; Cu -1.26 -4.13 0.00; Cu 3.79 -0.28 -2.21; Cu 3.79 -0.28 2.21; Cu -3.80 -0.28 2.21; Cu 1.25 -2.58 -3.35; Cu 1.26 -2.58 3.35; Cu -3.80 -0.28 -2.21; Cu -1.27 -2.58 3.35; Cu -1.27 -2.58 -3.35; Cu -0.01 -0.66 4.39; Cu -0.01 -0.66 -4.39; Cu 3.79 1.99 -1.20; Cu 3.80 1.99 1.20; Cu -3.80 1.99 1.20; Cu 1.27 4.27 0.00; Cu -1.27 4.28 0.00; Cu -3.80 1.99 -1.20; Cu 2.52 1.62 -3.34; Cu 2.53 1.62 3.34; Cu 0.00 3.91 2.20; Cu -0.01 3.91 -2.20; Cu -2.54 1.62 3.33; Cu -2.54 1.62 -3.33; Cu 0.00 -4.50 2.23; Cu -0.01 -4.50 -2.23; Cu 2.52 -0.67 -4.40; Cu 2.53 -0.67 4.40; Cu -2.54 -0.67 4.39; Cu -2.55 -0.67 -4.39; Cu 2.53 3.92 -2.21; Cu 2.53 3.92 2.21; Cu -2.54 3.92 2.21; Cu -2.54 3.92 -2.21; Cu 1.25 1.24 -5.47; Cu 1.25 1.24 5.47; Cu -1.28 1.24 5.47; Cu 1.25 3.53 -4.37; Cu -1.28 1.24 -5.47; Cu 1.25 3.53 4.37; Cu -1.27 3.53 4.37; Cu -1.27 3.53 -4.37; Cu -0.01 -2.96 5.48; Cu -0.02 -2.96 -5.48; Cu 0.00 6.19 1.19; Cu -0.01 6.19 -1.19; Cu 1.26 -4.86 4.38; Cu 1.25 -4.86 -4.39; Cu -1.27 -4.86 4.38; Cu -1.28 -4.86 -4.38; Cu 2.52 -2.96 -5.48; Cu 2.52 -2.96 5.48; Cu -2.54 -2.96 5.48; Cu -2.55 -2.96 -5.48; Cu 1.25 -1.05 6.54; Cu 1.25 -1.05 -6.54; Cu -1.28 -1.05 6.54; Cu -1.28 -1.05 -6.54; Cu 3.78 1.24 -5.48; Cu 3.78 1.24 5.48; Cu -3.81 1.24 5.48; Cu -3.81 1.24 -5.48; Cu 1.26 5.81 -3.33; Cu 1.26 5.81 3.33; Cu -1.27 5.81 3.33; Cu -1.28 5.81 -3.33; Cu -0.02 3.14 6.53; Cu -0.02 3.14 -6.53; Cu -0.01 -6.78 3.34; Cu -0.01 -6.78 -3.34; Cu 3.78 -1.05 -6.54; Cu 3.78 -1.05 6.54; Cu -3.81 -1.05 6.54; Cu -3.82 -1.05 -6.54; Cu 2.51 3.14 -6.53; Cu 2.51 3.14 6.53; Cu -0.02 0.85 7.63; Cu -0.02 0.85 -7.63; Cu -2.54 3.14 6.53; Cu -2.55 3.14 -6.54; Cu -0.01 5.43 5.48; Cu -0.02 5.43 -5.48; Cu 2.51 0.85 -7.63; Cu 2.51 0.85 7.63; Cu -2.55 0.85 7.63; Cu -2.55 0.85 -7.63; Cu 0.00 -8.32 0.00; Cu -0.02 -5.24 6.54; Cu -0.02 -5.24 -6.54; Cu 1.25 -3.34 7.64; Cu 1.24 -3.34 -7.64; Cu -1.28 -3.34 7.64; Cu -1.29 -3.34 -7.64; Cu -0.02 -1.43 8.68; Cu -0.02 -1.43 -8.68; Cu -0.01 7.72 4.38; Cu -0.01 7.72 -4.38; Cu 2.50 -1.43 8.68; Cu 2.50 -1.43 -8.68; Cu -2.55 -1.43 8.68; Cu -2.55 -1.43 -8.68; Cu 1.24 2.76 8.68; Cu 1.24 2.76 -8.68; Cu -1.29 2.76 8.68; Cu -1.29 2.76 -8.68; Cu 1.24 5.04 -7.63; Cu 1.24 5.04 7.63; Cu -1.28 5.04 7.63; Cu -1.28 5.04 -7.63; Cu 1.24 0.47 9.80; Cu 1.24 0.47 -9.80; Cu -1.29 0.47 9.80; Cu -1.29 0.47 -9.80; Cu 1.24 -5.62 8.68; Cu 1.24 -5.62 -8.68; Cu -1.29 -5.62 8.68; Cu -1.29 -5.62 -8.68; Cu -0.03 -3.72 9.80; Cu -0.03 -3.72 -9.80; Cu 3.77 0.47 9.80; Cu 3.77 0.47 -9.80; Cu -3.82 0.47 9.80; Cu -3.82 0.47 -9.80; Cu -0.02 -7.53 7.64; Cu -0.02 -7.53 -7.64; Cu 2.50 -3.72 9.80; Cu 2.50 -3.72 -9.80; Cu -2.56 -3.72 9.80; Cu -2.56 -3.72 -9.80; Cu -0.03 4.66 9.80; Cu -0.03 4.66 -9.80; Cu 1.23 -1.80 10.81; Cu 1.23 -1.80 -10.81; Cu -1.29 -1.80 10.81; Cu -1.29 -1.80 -10.81; Cu -0.03 2.39 10.81; Cu -0.03 2.39 -10.81; Cu -0.02 6.95 8.68; Cu -0.02 6.95 -8.69; Cu 2.50 2.39 10.81; Cu 2.50 2.39 -10.81; Cu -2.56 2.39 10.81; Cu -2.56 2.39 -10.81; Cu 3.76 -1.80 10.81; Cu 3.76 -1.80 -10.81; Cu -3.82 -1.80 10.81; Cu -3.82 -1.80 -10.81; Cu -0.03 0.11 12.00; Cu 2.50 0.11 12.00; Cu -2.56 0.11 12.00; Cu -0.03 -6.00 10.81; Cu -0.03 -6.00 -10.81; Cu 1.23 -4.08 12.00; Cu -1.29 -4.08 12.00; Cu 1.23 4.31 12.00; Cu -1.29 4.31 12.00; Cu -0.03 -8.27 12.00"}, "run_times": ["relaxations with the learned potential PET-MAD, which propose the guest's sites, 3 runs (108 to 176 atoms): 136 to 242 s each on 16 vCPUs (AMD EPYC).", "r²SCAN relaxation, 5 runs (108 to 176 atoms): 95 to 1,747 s each on 8 vCPUs (AMD EPYC, Intel Xeon).", "r²SCAN single point, with a search for lower electronic states, in the DFT code, 3 runs (108 to 176 atoms): 354 to 761 s each on 16 vCPUs (AMD EPYC).", "PBEsol stresses of the perfect crystal, for its lattice, in the DFT code (1 atoms): 4 s on 16 vCPUs (AMD EPYC).", "PBEsol single point, with a search for lower electronic states, in the DFT code, 2 runs (108 to 176 atoms): 303 to 531 s each on 16 vCPUs (AMD EPYC).", "PBEsol single point, with a search for lower electronic states, in the DFT code (108 atoms): 319 s on 8 vCPUs (AMD EPYC).", "RPBE stresses of the perfect crystal, for its lattice, in the DFT code (1 atoms): 5 s on 16 vCPUs (AMD EPYC).", "RPBE single point, with a search for lower electronic states, in the DFT code, 2 runs (108 to 176 atoms): 399 to 857 s each on 16 vCPUs (AMD EPYC, Intel Xeon Platinum 8488C).", "RPBE single point, with a search for lower electronic states, in the DFT code (108 atoms): 466 s on 8 vCPUs (AMD EPYC).", "r²SCAN relaxation, 6 runs (176 atoms): 170 to 631 s each on 16 vCPUs (AMD EPYC, Intel Xeon, Intel Xeon 6975P-C).", "r²SCAN single point, with a search for lower electronic states, in the DFT code, 8 runs (176 atoms): 41 to 83 s each on one H100.", "PBEsol single point, with a search for lower electronic states, in the DFT code, 3 runs (176 atoms): 33 to 38 s each on one H100.", "RPBE single point, with a search for lower electronic states, in the DFT code, 3 runs (176 atoms): 32 to 39 s each on one H100.", "r²SCAN relaxation, 4 runs (176 atoms): 27 to 41 s each on one H100.", "PBEsol single point, with a search for lower electronic states, in the DFT code (176 atoms): 33 s on one H200.", "RPBE single point, with a search for lower electronic states, in the DFT code (176 atoms): 33 s on one H200."]}